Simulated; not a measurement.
{"molecule": "AuI3", "what": "How gold triiodide ionises, takes up an electron and breaks into ions, in the gas", "formula": "AuI3", "about": "Each species is calculated as one molecule in vacuum, in its lowest form found. Molecules are chosen to fill series, and some have never been made.", "method": {"program": "PySCF 2.15.1, with density fitting. Our own code converges most of its orbitals, by direct minimisation, moves the atoms, and does some of its sums in a faster order.", "structures": "Relaxed in ωB97X-D3(BJ) and def2-TZVP (def2-SVP on C and H past 12 atoms), with core potentials beyond Kr, and with diffuse s and p functions for an anion. Differences of its forces gave the harmonic vibrations. Hirshfeld's charges and spins rest on spherical, spin-restricted Hartree–Fock atoms in their ground configurations, with fractional fillings.", "search": "A neutral's shapes, conformers and spins were searched with the learned potential OrbMol-v2, and then with DFT. Each ion was relaxed in its likely spins, first in def2-SVP, from the neutral's structure, from forms that the potential proposed and, with up to 8 atoms, from stretched and bent ones. It's the lowest form that any start reached, even if its bonds changed. Other isomers weren't searched for, and may lie lower."}, "no_result": "No intact minimum of AuI3 was found: in ωB97X-D3(BJ) it relaxed to a form with a new I–I contact (3.15 Å).", "run_times": ["search over shapes, conformers and spins, with the learned potential OrbMol-v2, 2 runs (3 to 4 atoms): 9 to 34 s each on 4 vCPUs (AMD EPYC, Intel Xeon).", "ωB97X-D3(BJ) relaxations of a neutral species, in PySCF (4 atoms): 767 s on 8 vCPUs (AMD EPYC).", "ωB97X-D3(BJ) relaxations of a neutral species, with its vibrations, and its single points in four functionals and with spin–orbit coupling, and its ions at that structure, its Hartree–Fock orbitals and its dipole in small fields, in PySCF (3 atoms): 776 s on 8 vCPUs (AMD EPYC).", "CCSD(T) in a quadruple-zeta basis, in PySCF, 6 runs (3 atoms): 126 to 595 s each on 16 vCPUs (AMD EPYC, Intel Xeon).", "search over the ions' shapes, conformers and spins, with the learned potential OrbMol-v2 (3 atoms): 17 s on 4 vCPUs (Intel Xeon).", "ωB97X-D3(BJ) relaxations of a cation, with its vibrations, and its single points in four functionals and with spin–orbit coupling, in PySCF (3 atoms): 501 s on 8 vCPUs (AMD EPYC).", "ωB97X-D3(BJ) relaxations of an anion, with its vibrations, and its single points in four functionals and with spin–orbit coupling, in PySCF (3 atoms): 411 s on 8 vCPUs (AMD EPYC).", "ωB97X-D3(BJ) relaxations of a neutral species, with its vibrations, and its single points in four functionals and with spin–orbit coupling, and its ions at that structure, its Hartree–Fock orbitals and its dipole in small fields, in PySCF (1 atoms): 43 s on 4 vCPUs (AMD EPYC).", "CCSD(T) in a quadruple-zeta basis, in PySCF, 3 runs (1 atoms): 11 to 45 s each on 4 vCPUs (AMD EPYC).", "ωB97X-D3(BJ) relaxations of a cation, with its vibrations, and its single points in four functionals and with spin–orbit coupling, in PySCF (1 atoms): 61 s on 4 vCPUs (AMD EPYC).", "ωB97X-D3(BJ) relaxations of an anion, with its vibrations, and its single points in four functionals and with spin–orbit coupling, in PySCF (1 atoms): 39 s on 4 vCPUs (AMD EPYC)."]}